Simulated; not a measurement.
{"material": "Fm-3m NbN(100) on P-4m2 AlGaAs₂(112) [zincblende (110)]", "family": "metals on semiconductors and insulators", "design": {"substrate": "AlGaAs2", "film": "NbN", "fit": 1}, "method": "One abrupt interface between two stoichiometric slabs in vacuum, at 0 K, with the film strained to the substrate. Indices are on the axes of each space group's standard setting. Each crystal was relaxed beforehand in r²SCAN+rVV10 in VASP. The learned potential PET-MAD ranked its faces and endings, and with D3 chose the arrangement, and but for magnetic metals and some other magnets set the film's thinning and inner displacements and each slab's far face, which DFT holds as they are. r²SCAN+rVV10 in our DFT code (PAW, 480 eV, dipole correction) relaxed up to 6 Å on each side of the interface, and the same atoms of each slab alone, for up to three pairs of endings. The values are those of the pair with the highest work of separation less the cost of its two cuts, which is the potential's less what the bare slabs gain in DFT. Band edges are those of the unstrained bulk crystals in HSE06, plus any spin–orbit shift from r²SCAN in VASP, lined up by the atoms' potentials in each slab's middle, and followed to the interface along any field there.", "check_against_measurements": {"summary": "The barriers were compared with published measurements on 249 pairs, whatever face was measured and with a pair's two barriers related by its measured gap, and were 0.45 eV off for electrons and 0.53 for holes (root mean square), with the largest misses on wide gaps. Their differences between two substrates under one metal beat predicting none, though for electrons only narrowly without the gaps of over 5 eV, but those between two metals on one substrate didn't: they were 0.44 eV off against 0.38, though 70% of those measured at 0.2 eV or more had the right sign. The works were compared with those of 62 pairs, mostly from liquid drops on ceramics or glass and then raised by 28% (the median by which the solid metals' calculated surface energies exceed their liquids' measured surface tensions), and were 0.76 J/m² too high on average, most of all on nitrides, SiC and diamond, and their differences were worse than predicting none (1.04 against 0.54 J/m²). The dipole is unchecked. Where two metals' barriers were calculated to differ by 0.65 eV or more, the measured difference was typically a third of that, so a ranking of metals is the calculation's, and may not hold in real contacts. The 25 electron barriers that were calculated at 0.6 eV or less, with 1.5 eV or more for holes, were 0.5 eV too low on average. About a fifth of the library was added after this comparison: most of its magnets, ordered alloys and semimetals, every crystal of over 24 atoms, and those with Pr, Nd or a noble gas. Eleven electron barriers with those metals, seven of them Cr's, were then 0.77 eV off, or 0.43 without Cr on BN, which was 2.2 eV too low. Three more were stopped unfinished.", "properties": {"electron barrier": {"bar": "missed, with an error in a change of substrate of 0.63 eV, against a bar of 0.40 and 1.31 for predicting no change", "least_change_taken_as_resolved": "0.65 eV"}, "hole barrier": {"bar": "missed, with an error in a change of substrate of 0.80 eV, against a bar of 0.40 and 1.71 for predicting no change", "least_change_taken_as_resolved": "0.8 eV"}}, "failed": {"a barrier's change between two metals on one substrate": "an error of 0.44 eV, against a bar of 0.40 and 0.38 for predicting no change", "work of separation": "an error in a change of 1.04 J/m², against a bar of 0.45 and 0.54 for predicting no change"}}, "known_limit": "Against measurements of liquid metals on crystals with a gap, this method's works of separation did worse than predicting no change. They are those of ideal, clean faces, and can be many times the measured ones, above all on diamond, SiC and nitrides.", "warnings": ["AlGaAs₂ is a small ordered cell, which stands for a crystal whose mixed atoms are usually disordered. Its gap and band edges may differ from a random one's by a few tenths of an eV.", "Nothing tests how far the two crystals would react in time, or whether this interface could be grown. Other faces, endings or oxygen contents can give very different values."], "substrate": {"formula": "AlGaAs2", "space_group": "P-4m2", "lattice_lengths_A": [3.996, 3.996, 5.672], "face": "(112)", "cells_in_the_ending": 1, "outer_planes_before_relaxing": "AlGaAs₂, AlGaAs₂ at 2.0 Å", "on_the_relaxed_bare_face": "each element's outermost atom lies at a depth of 0.0 Å for As, 0.7 Å for Al and 0.7 Å for Ga", "hse06_gap_eV": 1.75, "r2scan_rvv10_gap_without_spin_orbit_coupling_eV": 1.46, "spin_orbit_coupling_included": true, "bare_ionisation_energy_eV": 5.45, "bare_electron_affinity_eV": 3.7}, "film": {"formula": "NbN", "space_group": "Fm-3m", "lattice_lengths_A": [4.404, 4.404, 4.404], "face": "(100)", "cells_in_the_ending": 1, "outer_planes_before_relaxing": "NbN, NbN at 2.2 Å", "on_the_relaxed_bare_face": "each element's outermost atom lies at a depth of 0.0 Å for N and 0.4 Å for Nb", "note": "The lattice lengths are the unstrained crystal's, and the bare levels the strained film's.", "bare_work_function_eV": 3.01}, "fit": "9 cells of NbN(100) on 2 of AlGaAs₂(112), with [02-1] along [20-1], in 90.5 Å² and 196 atoms; the film is strained by +4.9% and −1.2% in the plane and −0.4% along its normal", "values": {"electron_barrier_eV": 1.1, "hole_barrier_eV": 0.65, "work_of_separation_J_per_m2": 1.15, "shortest_distance_across_A": 2.68, "interface_dipole_eV": -1.78}, "standard_errors": {}, "definitions": {"electron_barrier_eV": "The substrate's conduction edge less the Fermi level.", "hole_barrier_eV": "The Fermi level less the substrate's valence edge.", "work_of_separation_J_per_m2": "The energy to part the interface into two relaxed slabs, with the film still strained.", "shortest_distance_across_A": "The shortest distance between an atom of the substrate and one of the film.", "interface_dipole_eV": "How far joining raises the film's levels against the substrate's, from where a common vacuum level puts them."}, "search": ["the learned potential PET-MAD, with D3's dispersion, relaxed 32 placings, and has a work of separation of 1.02 J/m² for this one", "AlGaAs₂ ends, before relaxing and in one cell of its face, in AlGaAs₂, AlGaAs₂ at 2.0 Å", "NbN ends, before relaxing and in one cell of its face, in NbN, NbN at 2.2 Å", "AlGaAs₂'s indices are on its ordered cell's axes, and its (112) is the (110) face of its parent zincblende"], "other_endings": [], "bonding": "shortest distance across 2.68 Å (Nb–As, the film's atom first); contacts within 1.17 times their covalent radii and 0.7 Å of both atoms' shortest: Nb–As 6.6 per nm² at 2.68–3.13 Å, Nb–Ga 2.2 per nm² at 2.74–2.97 Å, Nb–Al 2.2 per nm² at 2.83–3.20 Å", "structure": {"cell_A": [[5.651, 8.007, 0.0], [-5.651, 8.007, 0.0], [0.0, 0.0, 48.0]], "symbols": "As Ga Al As As Ga Al As As Ga Al As As Ga Al As As Ga Al As As Ga Al As As Ga Al As As Ga Al As As Ga Al As As Ga Al As As Ga Al As As Ga Al As As Ga Al As As Ga Al As As Ga Al As As Ga Al As As Ga Al As As Ga Al As As Ga Al As As Ga Al As As Ga Al As As Ga Al As Nb N Nb N Nb N Nb N Nb N Nb N Nb N Nb N Nb N Nb N Nb N Nb N Nb N Nb N Nb N Nb N Nb N Nb N Nb N Nb N Nb N Nb N Nb N Nb N Nb N Nb N Nb N Nb N Nb N Nb N Nb N Nb N Nb N Nb N Nb N Nb N Nb N Nb N Nb N Nb N Nb N Nb N Nb N Nb N Nb N Nb N Nb N Nb N Nb N Nb N Nb N Nb N Nb N Nb N", "substrate_atoms": 88, "positions_from_the_learned_potential_A": [[-1.61, 9.97, 7.07], [-0.42, 3.95, 7.76], [-0.42, 7.97, 7.74], [4.07, 5.96, 7.08], [1.42, 7.96, 9.31], [-2.81, 9.96, 9.23], [2.84, 5.96, 9.2], [1.42, 3.96, 9.33], [-1.45, 13.96, 11.28], [-0.02, 7.95, 11.32], [-0.01, 3.96, 11.32], [-1.43, 9.97, 11.3], [1.41, 3.95, 13.3], [2.83, 5.95, 13.3], [-2.83, 9.96, 13.3], [1.41, 7.96, 13.31], [-1.41, 9.96, 15.3], [0.0, 3.96, 15.31], [0.0, 7.96, 15.31], [-1.41, 13.97, 15.31], [1.41, 7.97, 17.31], [-2.83, 9.97, 17.31], [2.83, 5.97, 17.31], [1.41, 3.97, 17.31], [-1.41, 13.98, 19.31], [0.0, 7.98, 19.31], [0.0, 3.97, 19.31], [-1.41, 9.98, 19.31], [1.41, 3.98, 21.31], [2.83, 5.98, 21.31], [-2.83, 9.99, 21.31], [1.41, 7.99, 21.31], [-1.41, 9.98, 23.31], [-0.01, 3.97, 23.3], [-0.05, 7.96, 23.28], [-1.39, 13.98, 23.3], [1.41, 7.98, 25.2], [-2.86, 9.99, 25.29], [2.78, 6.0, 25.23], [1.42, 3.98, 25.28], [4.01, 5.94, 27.32], [5.59, 7.94, 27.24], [-0.03, 3.95, 27.25], [-1.54, 9.73, 27.39], [4.04, 9.97, 7.07], [-0.42, 11.96, 7.76], [5.23, 7.97, 7.74], [-1.58, 5.96, 7.08], [-4.23, 7.96, 9.31], [2.84, 9.96, 9.23], [-2.81, 5.96, 9.2], [1.42, 11.97, 9.33], [-1.45, 5.95, 11.28], [-0.02, 15.96, 11.32], [-0.01, 11.97, 11.32], [4.22, 9.97, 11.3], [1.41, 11.96, 13.3], [-2.83, 5.95, 13.3], [2.83, 9.96, 13.3], [-4.24, 7.96, 13.31], [4.24, 9.96, 15.3], [0.0, 11.97, 15.31], [0.0, 15.97, 15.31], [-1.41, 5.96, 15.31], [-4.24, 7.97, 17.31], [2.83, 9.97, 17.31], [-2.83, 5.97, 17.31], [1.41, 11.98, 17.31], [-1.41, 5.97, 19.31], [0.0, 15.98, 19.31], [0.0, 11.98, 19.31], [4.24, 9.98, 19.31], [1.41, 11.99, 21.31], [-2.83, 5.98, 21.31], [2.83, 9.99, 21.31], [-4.24, 7.99, 21.31], [4.23, 9.99, 23.31], [0.02, 11.98, 23.33], [-0.01, 15.99, 23.3], [-1.45, 5.96, 23.34], [-4.25, 7.96, 25.3], [2.8, 9.96, 25.3], [-2.83, 5.98, 25.39], [1.39, 11.97, 25.39], [-1.33, 6.03, 27.28], [0.31, 7.98, 27.37], [-0.4, 11.88, 27.08], [4.17, 9.96, 27.3], [0.39, 1.54, 40.67], [3.84, 9.99, 40.93], [3.84, 9.99, 38.75], [0.38, 1.54, 38.59], [0.38, 1.53, 36.43], [3.83, 9.99, 36.43], [4.02, 10.05, 34.28], [0.44, 1.36, 34.29], [0.56, 1.66, 32.11], [3.89, 9.98, 32.08], [3.65, 10.09, 29.95], [0.5, 1.6, 29.96], [-2.75, 11.33, 40.67], [0.7, 3.77, 40.93], [0.7, 3.77, 38.75], [-2.76, 11.33, 38.59], [-2.76, 11.32, 36.43], [0.69, 3.76, 36.43], [0.82, 3.6, 34.25], [-2.59, 11.45, 34.28], [-2.82, 11.23, 32.08], [0.63, 3.88, 32.06], [0.91, 3.69, 29.97], [-2.71, 11.41, 29.89], [-0.24, 13.11, 40.67], [3.22, 5.55, 40.93], [3.21, 5.54, 38.75], [-0.25, 13.11, 38.59], [-0.25, 13.1, 36.43], [3.21, 5.54, 36.43], [3.37, 5.67, 34.28], [-0.1, 12.95, 34.3], [-0.25, 13.27, 32.1], [3.24, 5.41, 32.12], [3.32, 5.71, 29.95], [-0.2, 13.13, 29.95], [-3.38, 6.88, 40.67], [0.08, 15.33, 40.93], [0.07, 15.33, 38.75], [-3.39, 6.88, 38.59], [-3.39, 6.87, 36.43], [0.07, 15.32, 36.43], [-0.06, 15.23, 34.24], [-3.47, 7.0, 34.28], [-3.32, 6.73, 32.05], [0.16, 15.48, 32.06], [0.1, 15.29, 29.97], [-3.4, 6.9, 29.88], [-0.87, 8.66, 40.67], [-3.06, 9.1, 40.93], [-3.07, 9.1, 38.75], [-0.87, 8.66, 38.59], [-0.88, 8.65, 36.43], [-3.07, 9.1, 36.43], [-3.05, 9.26, 34.23], [-0.99, 8.52, 34.28], [-0.74, 8.75, 32.1], [-2.96, 8.96, 32.05], [-2.94, 9.21, 29.94], [-0.84, 8.52, 30.0], [1.64, 10.44, 40.67], [-0.55, 10.88, 40.93], [-0.56, 10.88, 38.75], [1.64, 10.44, 38.59], [1.64, 10.43, 36.43], [-0.56, 10.88, 36.43], [-0.46, 10.71, 34.27], [1.79, 10.51, 34.24], [1.56, 10.33, 32.01], [-0.59, 11.01, 32.07], [-0.58, 10.73, 29.93], [1.58, 10.42, 29.8], [-1.5, 4.21, 40.67], [1.96, 12.66, 40.93], [1.95, 12.66, 38.75], [-1.5, 4.21, 38.59], [-1.5, 4.2, 36.43], [1.95, 12.65, 36.43], [2.14, 12.74, 34.24], [-1.33, 4.16, 34.26], [-1.6, 4.31, 32.07], [1.85, 12.55, 32.08], [1.97, 12.69, 30.02], [-1.53, 4.14, 29.91], [1.02, 5.99, 40.67], [-1.18, 6.44, 40.93], [-1.19, 6.43, 38.75], [1.01, 5.99, 38.59], [1.01, 5.98, 36.43], [-1.19, 6.43, 36.43], [-1.31, 6.32, 34.26], [1.05, 5.98, 34.3], [1.17, 6.02, 32.03], [-1.07, 6.48, 32.11], [-1.34, 6.27, 29.94], [1.06, 5.95, 29.9], [3.53, 7.77, 40.67], [1.33, 8.21, 40.93], [1.33, 8.21, 38.75], [3.52, 7.77, 38.59], [3.52, 7.76, 36.43], [1.32, 8.21, 36.43], [1.21, 8.38, 34.29], [3.43, 7.91, 34.27], [3.58, 7.64, 32.05], [1.41, 8.16, 32.12], [1.33, 8.14, 29.96], [3.55, 7.86, 29.88]], "relaxed_positions_A": [[-1.61, 9.97, 7.07], [-0.42, 3.95, 7.76], [-0.42, 7.97, 7.74], [4.07, 5.96, 7.08], [1.42, 7.96, 9.31], [-2.81, 9.96, 9.23], [2.84, 5.96, 9.2], [1.42, 3.96, 9.33], [-1.45, 13.96, 11.28], [-0.02, 7.95, 11.32], [-0.01, 3.96, 11.32], [-1.43, 9.97, 11.3], [1.41, 3.95, 13.3], [2.83, 5.95, 13.3], [-2.83, 9.96, 13.3], [1.41, 7.96, 13.31], [-1.41, 9.96, 15.3], [0.0, 3.96, 15.31], [0.0, 7.96, 15.31], [-1.41, 13.97, 15.31], [1.41, 7.97, 17.31], [-2.83, 9.97, 17.31], [2.83, 5.97, 17.31], [1.41, 3.97, 17.31], [-1.41, 13.98, 19.31], [0.0, 7.98, 19.31], [0.0, 3.97, 19.31], [-1.41, 9.98, 19.31], [1.41, 3.98, 21.31], [2.83, 5.98, 21.31], [-2.83, 9.99, 21.31], [1.41, 7.99, 21.31], [-1.41, 9.97, 23.31], [0.0, 4.0, 23.31], [-0.03, 7.95, 23.29], [-1.39, 13.99, 23.31], [1.4, 7.98, 25.24], [-2.84, 10.01, 25.3], [2.82, 6.02, 25.28], [1.44, 4.0, 25.29], [4.1, 5.93, 27.41], [5.45, 8.04, 27.13], [0.03, 3.94, 27.28], [-1.57, 9.71, 27.41], [4.04, 9.97, 7.07], [-0.42, 11.96, 7.76], [5.23, 7.97, 7.74], [-1.58, 5.96, 7.08], [-4.23, 7.96, 9.31], [2.84, 9.96, 9.23], [-2.81, 5.96, 9.2], [1.42, 11.97, 9.33], [-1.45, 5.95, 11.28], [-0.02, 15.96, 11.32], [-0.01, 11.97, 11.32], [4.22, 9.97, 11.3], [1.41, 11.96, 13.3], [-2.83, 5.95, 13.3], [2.83, 9.96, 13.3], [-4.24, 7.96, 13.31], [4.24, 9.96, 15.3], [0.0, 11.97, 15.31], [0.0, 15.97, 15.31], [-1.41, 5.96, 15.31], [-4.24, 7.97, 17.31], [2.83, 9.97, 17.31], [-2.83, 5.97, 17.31], [1.41, 11.98, 17.31], [-1.41, 5.97, 19.31], [0.0, 15.98, 19.31], [0.0, 11.98, 19.31], [4.24, 9.98, 19.31], [1.41, 11.99, 21.31], [-2.83, 5.98, 21.31], [2.83, 9.99, 21.31], [-4.24, 7.99, 21.31], [4.25, 10.0, 23.3], [0.0, 11.98, 23.32], [0.0, 15.99, 23.31], [-1.46, 5.96, 23.34], [-4.23, 7.96, 25.33], [2.79, 9.95, 25.26], [-2.82, 5.96, 25.41], [1.38, 11.96, 25.39], [-1.3, 6.0, 27.28], [0.25, 7.94, 27.4], [-0.39, 11.83, 27.07], [4.14, 10.04, 27.27], [0.24, 1.44, 40.7], [3.69, 9.89, 40.96], [3.69, 9.89, 38.78], [0.23, 1.43, 38.62], [0.23, 1.43, 36.46], [3.68, 9.88, 36.46], [3.89, 9.89, 34.32], [0.31, 1.23, 34.27], [0.39, 1.54, 32.06], [3.74, 9.85, 32.09], [3.56, 10.05, 29.93], [0.32, 1.48, 29.92], [-2.9, 11.22, 40.7], [0.55, 3.66, 40.96], [0.55, 3.66, 38.78], [-2.91, 11.22, 38.62], [-2.91, 11.21, 36.46], [0.54, 3.65, 36.46], [0.57, 3.47, 34.33], [-2.81, 11.3, 34.31], [-3.03, 11.11, 32.12], [0.43, 3.77, 32.14], [0.78, 3.53, 29.99], [-2.85, 11.31, 29.93], [-0.39, 13.0, 40.7], [3.06, 5.44, 40.96], [3.06, 5.44, 38.78], [-0.4, 13.0, 38.62], [-0.4, 12.99, 36.46], [3.05, 5.43, 36.46], [3.19, 5.54, 34.3], [-0.31, 12.82, 34.35], [-0.36, 13.08, 32.18], [3.09, 5.29, 32.14], [3.17, 5.63, 29.98], [-0.33, 12.98, 30.07], [-3.53, 6.77, 40.7], [-0.08, 15.22, 40.96], [-0.08, 15.22, 38.78], [-3.54, 6.77, 38.62], [-3.54, 6.77, 36.46], [-0.08, 15.22, 36.46], [-0.26, 15.08, 34.3], [-3.65, 6.9, 34.35], [-3.56, 6.62, 32.18], [-0.03, 15.32, 32.09], [-0.25, 15.18, 29.97], [-3.53, 6.71, 30.0], [-1.02, 8.55, 40.7], [-3.21, 9.0, 40.96], [-3.22, 9.0, 38.78], [-1.02, 8.55, 38.62], [-1.03, 8.54, 36.46], [-3.22, 8.99, 36.46], [-3.22, 9.12, 34.27], [-1.16, 8.39, 34.29], [-0.91, 8.62, 32.11], [-3.15, 8.83, 32.07], [-2.99, 9.11, 29.95], [-0.96, 8.35, 30.03], [1.49, 10.33, 40.7], [-0.7, 10.78, 40.96], [-0.71, 10.78, 38.78], [1.49, 10.33, 38.62], [1.49, 10.32, 36.46], [-0.71, 10.77, 36.46], [-0.59, 10.57, 34.33], [1.64, 10.39, 34.28], [1.43, 10.18, 32.07], [-0.76, 10.85, 32.17], [-0.79, 10.64, 30.02], [1.44, 10.3, 29.81], [-1.65, 4.1, 40.7], [1.81, 12.56, 40.96], [1.8, 12.55, 38.78], [-1.65, 4.1, 38.62], [-1.65, 4.1, 36.46], [1.8, 12.55, 36.46], [1.95, 12.63, 34.3], [-1.56, 4.02, 34.23], [-1.75, 4.13, 31.99], [1.71, 12.41, 32.12], [1.93, 12.48, 30.05], [-1.54, 4.02, 29.81], [0.87, 5.88, 40.7], [-1.33, 6.33, 40.96], [-1.34, 6.33, 38.78], [0.86, 5.88, 38.62], [0.86, 5.88, 36.46], [-1.34, 6.32, 36.46], [-1.52, 6.18, 34.3], [0.84, 5.86, 34.36], [0.98, 5.91, 32.11], [-1.29, 6.34, 32.13], [-1.5, 6.09, 29.96], [0.89, 5.87, 30.0], [3.38, 7.66, 40.7], [1.18, 8.11, 40.96], [1.17, 8.11, 38.78], [3.37, 7.66, 38.62], [3.37, 7.65, 36.46], [1.17, 8.1, 36.46], [1.0, 8.27, 34.34], [3.24, 7.76, 34.26], [3.39, 7.56, 32.02], [1.24, 8.02, 32.18], [1.21, 8.05, 29.96], [3.34, 7.83, 29.83]], "largest_force_eV_per_A": 0.078}, "run_times": ["structure search with the learned potential PET-MAD and D3 (196 atoms): 418 s on 16 vCPUs (AMD EPYC).", "r²SCAN+rVV10 potentials and edges of a bulk crystal in our DFT code (4 atoms): 7 s on 16 vCPUs (Intel Xeon).", "HSE06 band edges of a bulk crystal in our DFT code (4 atoms): 9 s on 16 vCPUs (AMD EPYC).", "r²SCAN+rVV10 relaxation of a slab in our DFT code, 4 runs (88 to 196 atoms): 40 to 2,992 s each on 16 vCPUs (AMD EPYC, Intel Xeon).", "r²SCAN+rVV10 single point of a slab in our DFT code (196 atoms): 265 s on 60 vCPUs (AMD EPYC).", "r²SCAN+rVV10 single point of a slab in our DFT code, 2 runs (88 to 108 atoms): 87 to 102 s each on 16 vCPUs (AMD EPYC)."]}